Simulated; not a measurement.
{"formula": "Sr3Au3Zn2", "space_group": "Cmcm", "property": "Bader charges", "method": {"name": "r²SCAN, with Bader's analysis of the density", "program": "our DFT code", "known_error": "In our tests on over 100 crystals, our DFT code's and VASP's mean charges of an element differed by 0.01 e in the median, and by about 0.3 e at most, in perchlorates, where our DFT code's match a calculation with all the electrons."}, "notes": ["Sites are numbered by element in the order of the structure's list, and are given only where an element's atoms differ by 0.05 e or more.", "A Bader charge is not an oxidation state: in a salt it's usually smaller, and in an alloy it also counts how the atoms share the space.", "Our own script averages the atoms' charges, and gives any maximum of the density on a bond between two like atoms of a non-metal or metalloid to those atoms.", "Electrons between the atoms, as in an electride, count as an atom's unless the density has a maximum there.", "The values leave out spin–orbit coupling."], "caution": "The crystal's structure or ground state is in some doubt; see the notes after the results.", "structure": {"cell": {"a": 4.591, "b": 11.319, "c": 15.585}, "sites": [["Sr", "4c", 0, 0.1232, 0.25], ["Sr", "8f", 0, 0.4108, 0.1044], ["Au", "4c", 0, 0.8224, 0.25], ["Au", "8f", 0, 0.1216, 0.0416], ["Zn", "8f", 0, 0.2902, 0.5954]], "relaxed_in": "r²SCAN", "starting_structure": "a guess, made by putting other elements into a known structure and scaling its cell"}, "values": {"mean_charges_e": {"Sr": 1.36, "Au": -1.32, "Zn": -0.05}, "charges_of_unlike_sites_e": {"Au1": -1.61, "Au2": -1.18}, "mean_basin_volumes_Å3": {"Sr": 20.5, "Au": 33.8, "Zn": 19.8}}, "ground_state": {"method": "r²SCAN", "program": "our DFT code", "energy_above_hull_meV_per_atom": 15, "magnetic_order": "none"}, "notes_on_the_results": {"notes": ["The remaining notes are on the crystal's structure and ground state.", "The crystal's relaxation moved far from the starting structure."]}, "run_times": {"this_property": ["Our DFT code, r²SCAN single point with Bader charges (16 atoms, 288 k-points): 28 s on 16 vCPUs (Intel Xeon)."]}}